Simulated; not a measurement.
{"property": "local vibrational modes of a defect", "host": "zinc-blende GaP", "formula": "GaP", "defect": "a vacancy of P paired with an interstitial H", "symbol": "v_P–H_i", "charge": "0", "space_group_of_the_host": "F-43m", "series": ["Local modes of an interstitial H paired with another defect, in zinc-blende GaP", "Local modes of v_P–H_i in zinc-blende GaP, by charge", "Local modes of v_P–H_i(0) across hosts"], "method": "Every value is calculated by DFT, and not measured, in the plane-wave PAW program VASP 6.6.1, and is in the meta-GGA r²SCAN unless it's under another method's name. The cell has 64 sites, on the lattice of r²SCAN in our DFT code, with a shifted 2×2×2 k-mesh, a cutoff of 500 eV and the PAW files Ga_d_GW, H_GW and P_GW. Each run began with a rough one in PBEsol. The form and spin that it starts from were the lowest at this charge in HSE06, in a search of many sites, shapes and spins in our DFT code, on an earlier build, in which this charge is stable for some Fermi levels. That leaves out states whose carrier spreads into the host's bands. Such a search misses a lower form in about 4% of cases. r²SCAN relaxed that start, and moved the light atom (H#1) by ±0.02 Å along three axes. The other force constants began as the perfect supercell's in r²SCAN, with guessed springs for new bonds. Those that a local mode needs were then calculated, by further moves along it, until at least 95% of it lay along calculated moves. That analysis is by our own code. To compare methods, the GGAs PBEsol and RPBE were each set to relax the defect in that cell, and to move it there along the highest of those modes, up to three (only the highest of a degenerate set), allowing for a small change in their shape. All keep that one lattice. Each method's own would change its values. A stretch's anharmonic levels solve Schrödinger's equation on r²SCAN's curve along that mode alone. That leaves out its coupling to bends, rotation and the neighbours' own motion, which matters most for H between two atoms or in a strong hydrogen bond. There is no dispersion term, spin–orbit coupling, temperature or zero-point expansion of the lattice.", "lab_check": "For modes of H, r²SCAN passed a check against 43 measured lines, mostly stretches, in Si, Ge, III–V and II–VI compounds and oxides. Taking the anharmonic fundamental where one is given, it was 3.3% off on average and 12% at worst, and its changes between defects in one host were 15% off, with the right sign in all 61 that were over 3%. Ten of those stretches have only a harmonic value, which was 5% too high on average. With the same anharmonic shifts, HSE06 was about 4% off (mostly too high), PBEsol 6% (mostly too low) and RPBE 3%. Over both H and heavier atoms, 45 isotope shifts were 4.6% off. Most of the measured lines were read in abstracts, reviews and tables, and no mode in a gap of the host's bands was among them.", "known_error": "No larger cell was tried in this host. In silicon, a cell of this size with this k-mesh mostly gave wavenumbers up to 3% lower than one of 216 sites, and another structure for H beside Pt or Ag. Harder PAW files at 950 eV changed 115 defects' modes by 0.5% on average and 7% at most. Moving every atom changed three defects' by at most 0.2%. A mode near a band's edge can count as local in one cell and not in another, and one can be missed if it's weakly localised, above all in a gap, or if it lies mostly on a displaced neighbour. Under 1,000 cm⁻¹ HSE06's values, which come from its forces, are now and then rough. ", "definitions": "A local mode here lies outside the perfect crystal's phonon bands (over 1% above their top, or in a gap and 2.5% clear of them), and has at least 30% of its kinetic energy on the light atoms and their neighbours. The defect's other atoms may have modes of their own, which are given apart, and only where they were calculated and lie over 2% above the bands. The point group is that of the atoms within about 3 Å of the defect, to 0.05 Å. Modes that it makes degenerate are given as one, at their mean, since the cell's shape and its k-points can split them, and can lower the point group too. Wavenumbers are harmonic unless they're called anharmonic, and are for each element's commonest isotope. Whether a mode shows in infrared absorption or Raman scattering isn't calculated. A light atom's force constants and own wavenumbers are with every other atom held, along its three principal axes, and aren't lines of a spectrum. Its quartiles are those of the wavenumbers among which its kinetic energy along that axis is shared once all atoms move. Inside the host's bands these are rough, since they rest mostly on the perfect crystal's force constants, and are no sharp lines. A small v is a vacancy.", "notes": ["A light atom's bond is 4.6% off that of the search, whose cell had 216 sites, so this cell may be too small for it.", "In a cell of 64 sites with one k-point its structure, its electrons or its highest mode changed, so the methods aren't compared there, and HSE06 wasn't run.", "Its values may then still depend on the cell's size and the k-points."], "structure_in_r²SCAN": {"shape": "One H lies between the sites, with 2 Ga at 1.84 Å. A 4-fold site of P is empty, 1.24 Å from the H. Of the host's other atoms, these have drawn together: Ga–Ga from 3.86 to 2.86 Å.", "point_group": "C2v", "atoms_Å": {"H#1": "0.000 0.000 0.000", "Ga#2": "1.281 -0.311 1.280", "Ga#3": "-1.278 -0.311 -1.283"}, "largest_force_left_eV/Å": 0.01}, "electrons_in_r²SCAN": {"net_spin_μB": 0, "least_gap_within_one_spin_at_the_k_point_eV": 1.33, "energies_of_other_net_spins_above_it_unrelaxed_eV": {"2 μB": 1.33}}, "top_of_the_host's_phonon_bands_in_r²SCAN": "398 cm⁻¹, from the force constants of a perfect cell of 216 sites. Those lack the long-range field of the longest longitudinal optical waves, which may lie higher, or in a gap. Without that field a gap among the optical bands can also close, and a mode in it then isn't listed.", "local_modes": [{"r²SCAN_wavenumber_cm⁻¹": 829, "degeneracy": 1, "lies": "109% above the host's phonon bands", "shares_of_its_kinetic_energy": {"H#1": 0.97}, "moves_for_a_longest_of_1": {"H#1": "0.71 0.02 0.71"}, "changes_of_bonds_with_those_moves": {"H#1–Ga#2": -0.98, "H#1–Ga#3": 0.99}, "direction_of_H#1's_move": "1° from a ⟨110⟩ direction", "isotopes_in_r²SCAN": [{"change": "D in place of H at H#1", "wavenumber_cm⁻¹": 598, "shift_cm⁻¹": -231.6, "ratio_of_H's_to_D's": 1.387}], "anharmonic_in_r²SCAN": {"fundamental_cm⁻¹": "not given, as the stretch pulls on the neighbours too hard for one coordinate to describe it, which makes its harmonic value rough too", "change_in_Ga#2–H#1_in_Å_and_energy_in_eV": ["-0.494 0.814", "-0.247 0.114", "0.000 0.000", "0.247 0.115", "0.494 0.840"]}, "by_method_cm⁻¹": {"r²SCAN": 829, "PBEsol": 852, "RPBE": 898}, "methods'_range_as_%_of_their_mean": 7.9}, {"r²SCAN_wavenumber_cm⁻¹": 769, "degeneracy": 1, "lies": "93% above the host's phonon bands", "motion": "H#1 moves across its bonds to Ga#2 and Ga#3: a bend, or wag.", "shares_of_its_kinetic_energy": {"H#1": 0.99}, "moves_for_a_longest_of_1": {"H#1": "-0.02 1.00 -0.01"}, "changes_of_bonds_with_those_moves": {"H#1–Ga#2": 0.19, "H#1–Ga#3": 0.15}, "direction_of_H#1's_move": "1° from a ⟨100⟩ direction", "isotopes_in_r²SCAN": [{"change": "D in place of H at H#1", "wavenumber_cm⁻¹": 547, "shift_cm⁻¹": -222.3, "ratio_of_H's_to_D's": 1.406}], "by_method_cm⁻¹": {"r²SCAN": 769, "PBEsol": 710, "RPBE": 728}, "methods'_range_as_%_of_their_mean": 8.1}, {"r²SCAN_wavenumber_cm⁻¹": 712, "degeneracy": 1, "lies": "79% above the host's phonon bands", "motion": "H#1 moves across its bonds to Ga#2 and Ga#3: a bend, or wag.", "shares_of_its_kinetic_energy": {"H#1": 0.98}, "moves_for_a_longest_of_1": {"H#1": "0.71 0.01 -0.71"}, "direction_of_H#1's_move": "1° from a ⟨110⟩ direction", "isotopes_in_r²SCAN": [{"change": "D in place of H at H#1", "wavenumber_cm⁻¹": 510, "shift_cm⁻¹": -202.2, "ratio_of_H's_to_D's": 1.396}], "by_method_cm⁻¹": {"r²SCAN": 712, "PBEsol": 650, "RPBE": 659}, "methods'_range_as_%_of_their_mean": 9.2}], "light_atoms_in_r²SCAN": [{"atom": "H#1", "neighbours_Å": {"Ga#2": 1.837, "Ga#3": 1.837}, "angle_between_them_°": 160, "principal_axes": [{"axis": "0.71 0.02 0.71", "force_constant_eV/Å²": 2.48, "own_wavenumber_cm⁻¹": 817, "quartiles_cm⁻¹": [830, 830, 830]}, {"axis": "0.02 -1.00 0.01", "force_constant_eV/Å²": 2.18, "own_wavenumber_cm⁻¹": 766, "quartiles_cm⁻¹": [770, 770, 770]}, {"axis": "-0.71 -0.01 0.71", "force_constant_eV/Å²": 1.85, "own_wavenumber_cm⁻¹": 707, "quartiles_cm⁻¹": [710, 710, 710]}], "harmonic_zero_point_energy_saved_by_D_meV": 41}], "bonds_by_method_Å": {"mean from H#1 to Ga#2 and Ga#3": {"r²SCAN": 1.837, "PBEsol": 1.843, "RPBE": 1.833}}, "host_crystal": {"primitive_cell_Å": ["2.7260 -2.7260 0.0000", "-2.7260 0.0000 -2.7260", "2.7260 2.7260 0.0000"], "supercell_matrices": {"64 sites": [[-2, -4, -2], [-2, 0, 2], [-2, 0, -2]]}}, "run_times": ["r²SCAN relaxation, force constants and local modes, in VASP, in the small cell, on a 2×2×2 k-mesh (64 atoms): 3,159 s on 32 vCPUs (Intel Xeon).", "r²SCAN relaxation and displacements, in VASP, in the small cell (64 atoms): 1,887 s on 16 vCPUs (AMD EPYC).", "PBEsol relaxation and displacements, in VASP, in the small cell, on a 2×2×2 k-mesh (64 atoms): 820 s on 32 vCPUs (AMD EPYC).", "RPBE relaxation and displacements, in VASP, in the small cell, on a 2×2×2 k-mesh (64 atoms): 988 s on 32 vCPUs (AMD EPYC).", "r²SCAN single point at another spin, in VASP, in the small cell, on a 2×2×2 k-mesh (64 atoms): 218 s on 32 vCPUs (AMD EPYC)."]}